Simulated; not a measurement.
{"formula": "Ba3ScIrO6", "space_group": "R-3c", "property": "effective masses", "method": {"name": "r²SCAN without spin–orbit coupling or phonons, as the bare bands' conductivity masses, averaged over each edge's carriers at 300 K", "program": "The DFT code and BoltzTraP2 26.3.1"}, "notes": ["A carrier's mass is the harmonic mean over directions.", "The distance to the next band is the least at one k-point, among the states within 0.1 eV of the edge.", "Spin–orbit coupling on its heavy atoms can change the masses markedly.", "Coordinates of k are in the reciprocal axes of the conventional cell.", "The remaining notes are on the crystal's structure and ground state.", "In our tests on compounds of Rh, Ir, Pd, Pt or Au with oxygen or a halogen, the gap in r²SCAN was typically 30 to 50% narrower than HSE06's, which may itself be too wide.", "With spin–orbit coupling a gap in r²SCAN is usually too narrow, so it needn't be nearer the real one than the gap without."], "caution": "Some of these results are doubtful; see the notes after them.", "values": {"electron_mass_mₑ": 1.6, "electron_masses_by_direction_mₑ": {"in the ab plane": 10, "along c": 0.58}, "electron_density_of_states_mass_mₑ": 5.1, "effective_density_of_conduction_states_at_300_K_per_cm3": 2.9e+20, "conduction_bottom_at": "Γ", "distance_to_the_next_conduction_band_eV": 0.0, "hole_mass_mₑ": 3.3, "hole_masses_by_direction_mₑ": {"in the ab plane": 20, "along c": 1.2}, "hole_density_of_states_mass_mₑ": 6.4, "effective_density_of_valence_states_at_300_K_per_cm3": 4.1e+20, "valence_top_at": "Γ", "distance_to_the_next_valence_band_eV": 0.02}, "structure": {"cell": {"a": 10.187, "c": 11.353}, "sites": [["Ba", "18e", 0.3679, 0, 0.25], ["Sc", "6a", 0, 0, 0.25], ["Ir", "6b", 0, 0, 0], ["O", "36f", 0.0181, 0.1633, 0.3789]], "relaxed_in": "r²SCAN", "starting_structure": "a guess, made by putting other elements into another crystal's structure, and relaxing or resizing it with learned potentials"}, "ground_state": {"method": "r²SCAN", "program": "dft", "energy_above_hull_meV_per_atom": 0, "magnetic_order": "none"}, "notes_on_the_results": {"notes": ["With spin–orbit coupling the valence top is at a point near k = (0.21, 0.75, 0.33), so the holes' masses may differ from these."], "on_the_method": {"known_error": "We have no test on bands as narrow as its holes', whose masses depend strongly on the functional, and whose real carriers often hop as small polarons."}}, "run_times": {"this_property": ["r²SCAN single point with band energies, 5 runs (22 atoms, 32 k-points): from 7 s (bands at 28 k-points) to 35 s (bands at 320 k-points) on 16 vCPUs (AMD EPYC), summing to 2.0 min.", "r²SCAN single point with band energies, 2 runs (22 atoms, 32 k-points): 12 s (bands at 1 k-point) and 16 s (bands at 17 k-points) on 4 vCPUs (AMD EPYC).", "BoltzTraP2, band interpolation and Boltzmann transport (22 atoms, 10 bands, 426 irreducible k-points): 14 s on 4 vCPUs (AMD EPYC).", "Together these used 35 vCPU-minutes."]}}